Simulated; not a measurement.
{"formula": "Ra2AcRuO6", "space_group": "C2/m", "property": "effective masses", "method": {"name": "r²SCAN without spin–orbit coupling or phonons, as the bare bands' conductivity masses, averaged over each edge's carriers at 300 K", "program": "The DFT code and BoltzTraP2 26.3.1"}, "notes": ["A carrier's mass is the harmonic mean over directions.", "The distance to the next band is the least at one k-point, among the states within 0.1 eV of the edge.", "Spin–orbit coupling on its heavy atoms can change the masses markedly.", "The moments are held in their order, which a real crystal may have lost at 300 K. Another order, even of nearly the same energy, can halve or double a heavy mass.", "The remaining notes are on the crystal's structure and ground state.", "Nearly all the compounds of Ra from which the hull is built are copies of like elements' compounds, so a missing competing phase is likelier than usual.", "The magnetic orders were compared without spin–orbit coupling, which is strong on Ru, and can change which is lowest.", "r²SCAN can choose the wrong magnetic order, or give one to a crystal that really has none."], "caution": "Some of these results are doubtful; see the notes after them.", "values": {"electron_mass_mₑ": 1.2, "electron_masses_by_direction_mₑ": {"along b": 0.78, "along c": 0.82, "normal to the bc plane": 13}, "electron_density_of_states_mass_mₑ": 1.5, "effective_density_of_conduction_states_at_300_K_per_cm3": 4.7e+19, "distance_to_the_next_conduction_band_of_its_spin_eV": 0.39, "hole_mass_mₑ": 3.3, "hole_masses_by_direction_mₑ": {"along b": 2.1, "along c": 2.4, "normal to the bc plane": 30}, "hole_density_of_states_mass_mₑ": 4.0, "effective_density_of_valence_states_at_300_K_per_cm3": 2e+20, "distance_to_the_next_valence_band_of_its_spin_eV": 0.01}, "structure": {"cell": {"a": 10.72, "b": 6.178, "c": 6.223, "beta": 125.29}, "sites": [["Ra", "4i", 0.2487, 0, 0.7474], ["Ac", "2a", 0, 0, 0], ["Ru", "2d", 0, 0.5, 0.5], ["O", "4i", 0.2769, 0, 0.2424], ["O", "8j", 0.018, 0.2753, 0.2958]], "relaxed_in": "r²SCAN", "starting_structure": "a guess, made by putting other elements into another crystal's structure, with its cell estimated from like compounds, by learned potentials and a fit to DFT's volumes"}, "ground_state": {"method": "r²SCAN", "program": "dft", "energy_above_hull_meV_per_atom": 0, "magnetic_order": "antiferromagnetic"}, "notes_on_the_results": {"notes": ["The gap of these bands, 1.24 eV, is well under HSE06's, 2.50, so their edges may be other states than the real ones, or have other shapes.", "The magnetic cell is twice as large as the crystal's primitive cell. That folds the bands, so the next band can be the same one, brought from another wavevector.", "The remaining notes are on the crystal's structure and ground state.", "Without a U, the gap in r²SCAN of a compound with moments on an open d shell can be several times too narrow."], "on_the_method": {"known_error": "We have no test on magnets or on bands as narrow as its holes', whose masses depend strongly on the functional, and whose real carriers often hop as small polarons."}}, "run_times": {"this_property": ["r²SCAN single point with band energies, 5 runs (20 atoms, 120 k-points, spin-polarised): from 52 s (bands at 48 k-points) to 5.3 min (bands at 263 k-points) on 16 vCPUs (Intel Xeon), summing to 13 min.", "BoltzTraP2, band interpolation and Boltzmann transport (20 atoms, 12 bands, 560 irreducible k-points): 10 s on 4 vCPUs (AMD EPYC).", "Together these used 3.5 vCPU-hours."]}}